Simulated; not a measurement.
{"material": "Pbcn Mo₂C(101) on P6₃/mmc YSF(0001)", "family": "metals on semiconductors and insulators", "design": {"substrate": "YSF", "film": "Mo2C", "fit": 1}, "method": "One abrupt interface between two stoichiometric slabs in vacuum, at 0 K, with the film strained to the substrate. Indices are on the axes of each space group's standard setting. Each crystal was relaxed beforehand in r²SCAN+rVV10 in VASP. The learned potential PET-MAD ranked its faces and endings, and with D3 chose the arrangement, and but for magnetic metals and some other magnets set the film's thinning and inner displacements and each slab's far face, which DFT holds as they are. r²SCAN+rVV10 in our DFT code (PAW, 480 eV, dipole correction) relaxed up to 6 Å on each side of the interface, and the same atoms of each slab alone, for up to three pairs of endings. The values are those of the pair with the highest work of separation less the cost of its two cuts, which is the potential's less what the bare slabs gain in DFT. Band edges are those of the unstrained bulk crystals in HSE06, plus any spin–orbit shift from r²SCAN in VASP, lined up by the atoms' potentials in each slab's middle, and followed to the interface along any field there.", "check_against_measurements": {"summary": "The barriers were compared with published measurements on 249 pairs, whatever face was measured and with a pair's two barriers related by its measured gap, and were 0.45 eV off for electrons and 0.53 for holes (root mean square), with the largest misses on wide gaps. Their differences between two substrates under one metal beat predicting none, though for electrons only narrowly without the gaps of over 5 eV, but those between two metals on one substrate didn't: they were 0.44 eV off against 0.38, though 70% of those measured at 0.2 eV or more had the right sign. The works were compared with those of 62 pairs, mostly from liquid drops on ceramics or glass and then raised by 28% (the median by which the solid metals' calculated surface energies exceed their liquids' measured surface tensions), and were 0.76 J/m² too high on average, most of all on nitrides, SiC and diamond, and their differences were worse than predicting none (1.04 against 0.54 J/m²). The dipole is unchecked. Where two metals' barriers were calculated to differ by 0.65 eV or more, the measured difference was typically a third of that, so a ranking of metals is the calculation's, and may not hold in real contacts. The 25 electron barriers that were calculated at 0.6 eV or less, with 1.5 eV or more for holes, were 0.5 eV too low on average. About a fifth of the library was added after this comparison: most of its magnets, ordered alloys and semimetals, every crystal of over 24 atoms, and those with Pr, Nd or a noble gas. Eleven electron barriers with those metals, seven of them Cr's, were then 0.77 eV off, or 0.43 without Cr on BN, which was 2.2 eV too low. Three more were stopped unfinished.", "properties": {"electron barrier": {"bar": "missed, with an error in a change of substrate of 0.63 eV, against a bar of 0.40 and 1.31 for predicting no change", "least_change_taken_as_resolved": "0.65 eV"}, "hole barrier": {"bar": "missed, with an error in a change of substrate of 0.80 eV, against a bar of 0.40 and 1.71 for predicting no change", "least_change_taken_as_resolved": "0.8 eV"}}, "failed": {"a barrier's change between two metals on one substrate": "an error of 0.44 eV, against a bar of 0.40 and 0.38 for predicting no change", "work of separation": "an error in a change of 1.04 J/m², against a bar of 0.45 and 0.54 for predicting no change"}}, "known_limit": "Against measurements of liquid metals on crystals with a gap, this method's works of separation did worse than predicting no change. They are those of ideal, clean faces, and can be many times the measured ones, above all on diamond, SiC and nitrides.", "warnings": ["Nothing tests how far the two crystals would react in time, or whether this interface could be grown. Other faces, endings or oxygen contents can give very different values."], "caution": "Some of these results are doubtful; see the notes after them.", "substrate": {"formula": "YSF", "space_group": "P6_3/mmc", "lattice_lengths_A": [4.027, 4.027, 16.708], "face": "(0001)", "cells_in_the_ending": 2, "outer_planes_before_relaxing": "YF₂, S₂ at 2.7 Å", "on_the_relaxed_bare_face": "each element's outermost atom lies at a depth of 0.0 Å for F, 1.0 Å for Y and 2.8 Å for S", "hse06_gap_eV": 3.53, "r2scan_rvv10_gap_without_spin_orbit_coupling_eV": 2.94, "spin_orbit_coupling_included": true, "bare_ionisation_energy_eV": 7.39, "bare_electron_affinity_eV": 3.86}, "film": {"formula": "Mo2C", "space_group": "Pbcn", "lattice_lengths_A": [4.721, 6.046, 5.207], "face": "(101)", "cells_in_the_ending": 1, "outer_planes_before_relaxing": "Mo₂C₂, Mo₂ at 0.6 Å, Mo₂C₂ at 1.9 Å, Mo₂ at 2.3 Å", "on_the_relaxed_bare_face": "each element's outermost atom lies at a depth of 0.0 Å for C and 0.2 Å for Mo", "note": "The lattice lengths are the unstrained crystal's, and the bare levels the strained film's.", "bare_work_function_eV": 4.37}, "fit": "2 cells of Mo₂C(101) on 6 of YSF(0001), with [10-1] along [10-10], in 84.2 Å² and 192 atoms; the film is strained by −0.1% and −0.8% in the plane and +0.5% along its normal", "values": {"electron_barrier_eV": 1.11, "hole_barrier_eV": 2.42, "work_of_separation_J_per_m2": 1.19, "shortest_distance_across_A": 2.04, "interface_dipole_eV": -0.6}, "standard_errors": {}, "definitions": {"electron_barrier_eV": "The substrate's conduction edge less the Fermi level.", "hole_barrier_eV": "The Fermi level less the substrate's valence edge.", "work_of_separation_J_per_m2": "The energy to part the interface into two relaxed slabs, with the film still strained.", "shortest_distance_across_A": "The shortest distance between an atom of the substrate and one of the film.", "interface_dipole_eV": "How far joining raises the film's levels against the substrate's, from where a common vacuum level puts them."}, "search": ["the learned potential PET-MAD, with D3's dispersion, relaxed 48 placings of 3 pairs of endings, and has a work of separation of 1.27 J/m² for this one", "YSF(0001) is made neutral by a partly filled outer plane, and ends, before relaxing and in 2 cells of its face, in YF₂, S₂ at 2.7 Å", "Mo₂C ends, before relaxing and in one cell of its face, in Mo₂C₂, Mo₂ at 0.6 Å, Mo₂C₂ at 1.9 Å, Mo₂ at 2.3 Å"], "other_endings": ["in the same DFT with Mo₂C ending in Mo, Mo₂C₂ at 1.3 Å, Mo₂ at 1.7 Å, Mo₂C₂ at 3.1 Å (the cut goes through a plane of Mo₂C₂, and leaves it partly filled, with Mo), which ranks 0.13 J/m² behind: electron barrier 0.67 eV, hole barrier 2.87 eV, dipole −0.47 eV and work of separation 1.16 J/m², with a bare work function of 4.05 eV for Mo₂C and Mo–F nearest across (its joined cell's furthest atom, of F, moved 4.03 Å; less sure, for a rearranged joined cell and a rearranged bare slab)", "in the same DFT with Mo₂C ending in MoC₂, Mo₂ at 0.5 Å, Mo₂C₂ at 1.9 Å, Mo₂ at 2.3 Å (the cut goes through a plane of Mo₂C₂, and leaves it partly filled, with MoC₂), which ranks 0.41 J/m² behind: electron barrier 0.64 eV, hole barrier 2.90 eV, dipole −0.02 eV and work of separation 0.90 J/m², with a bare work function of 4.47 eV for Mo₂C and Mo–F nearest across (its joined cell's furthest atom, of F, moved 3.16 Å; less sure, for a rearranged joined cell, a rearranged bare slab and the start of a reaction or of mixing)"], "bonding": "shortest distance across 2.04 Å (Mo–F, the film's atom first); contacts within 1.17 times their covalent radii and 0.7 Å of both atoms' shortest: Mo–F 5.9 per nm² at 2.04–2.37 Å, C–Y 3.6 per nm² at 2.40–2.90 Å", "structure": {"cell_A": [[-6.04, 3.487, 0.0], [-6.04, -10.462, 0.0], [0.0, 0.0, 51.2]], "symbols": "F Y F S S Y Y S S Y F F Y F F S S Y Y S S Y F F Y F F S S Y Y S S Y F F F Y F S S Y Y S S Y F F Y F F S S Y Y S S Y F F Y F F S S Y Y S S Y F F F Y F S S Y Y S S Y F F Y F F S S Y Y S S Y F F Y F F S S Y Y S S Y F F Mo Mo C C Mo Mo Mo Mo C C Mo Mo Mo Mo C C Mo Mo Mo Mo C C Mo Mo Mo Mo C C Mo Mo Mo Mo C C Mo Mo Mo Mo C C Mo Mo Mo Mo C C Mo Mo Mo Mo C C Mo Mo Mo Mo C C Mo Mo Mo Mo C C Mo Mo Mo Mo C C Mo Mo Mo Mo C C Mo Mo Mo Mo C C Mo Mo", "substrate_atoms": 108, "positions_from_the_learned_potential_A": [[-4.27, -6.83, 6.92], [-8.29, -2.2, 7.23], [-6.25, -1.02, 6.85], [-6.01, -5.83, 9.8], [-8.06, -2.32, 9.74], [-4.08, -6.94, 11.25], [-5.98, -3.52, 11.17], [-4.03, -4.65, 12.65], [-6.04, -1.16, 12.65], [-4.03, -4.65, 15.39], [-4.03, -6.97, 15.39], [-6.04, -5.81, 15.39], [-6.04, -1.16, 15.39], [-6.04, -3.49, 15.39], [-8.05, -2.32, 15.39], [-4.03, -4.65, 18.12], [-6.04, -1.16, 18.12], [-4.03, -6.97, 19.57], [-6.04, -3.49, 19.57], [-6.04, -5.81, 21.01], [-8.05, -2.32, 21.01], [-6.04, -5.81, 23.74], [-4.03, -6.97, 23.74], [-4.03, -4.65, 23.74], [-8.05, -2.32, 23.74], [-6.04, -3.49, 23.74], [-6.04, -1.16, 23.74], [-6.12, -5.79, 26.56], [-8.02, -2.4, 26.49], [-4.07, -6.97, 27.86], [-6.02, -3.49, 28.03], [-3.94, -4.67, 29.38], [-6.19, -1.06, 29.34], [-6.08, 1.12, 31.17], [-6.21, -2.81, 31.58], [-7.9, -0.31, 31.94], [-2.26, -3.34, 6.92], [-6.28, 1.29, 7.23], [-10.28, -7.99, 6.85], [-4.0, -2.34, 9.8], [-6.05, 1.17, 9.74], [-2.07, -3.46, 11.25], [-3.97, -0.04, 11.17], [-2.01, -1.16, 12.65], [-4.03, 2.32, 12.65], [-2.01, -1.16, 15.39], [-2.01, -3.49, 15.39], [-4.03, -2.32, 15.39], [-4.03, 2.32, 15.39], [-4.03, -0.0, 15.39], [-6.04, 1.16, 15.39], [-2.01, -1.16, 18.12], [-4.03, 2.32, 18.12], [-2.01, -3.49, 19.57], [-4.03, -0.0, 19.57], [-4.03, -2.32, 21.01], [-6.04, 1.16, 21.01], [-4.03, -2.32, 23.74], [-2.01, -3.49, 23.74], [-2.01, -1.16, 23.74], [-6.04, 1.16, 23.74], [-4.03, -0.0, 23.74], [-4.03, 2.32, 23.74], [-4.12, -2.29, 26.52], [-5.97, 1.13, 26.46], [-2.04, -3.48, 27.78], [-4.0, -0.03, 28.03], [-1.9, -1.25, 29.4], [-4.15, 2.35, 29.44], [-10.12, -5.59, 31.38], [-4.26, -0.11, 31.45], [-11.63, -7.07, 31.94], [-6.28, -10.32, 6.92], [-10.3, -5.68, 7.23], [-8.26, -4.51, 6.85], [-1.99, 1.14, 9.8], [-10.08, -5.81, 9.74], [-0.05, 0.03, 11.25], [-8.0, -7.01, 11.17], [-6.04, -8.14, 12.65], [-8.05, -4.65, 12.65], [-6.04, -8.14, 15.39], [0.0, 0.0, 15.39], [-8.05, -9.3, 15.39], [-8.05, -4.65, 15.39], [-8.05, -6.97, 15.39], [-10.07, -5.81, 15.39], [-6.04, -8.14, 18.12], [-8.05, -4.65, 18.12], [0.0, 0.0, 19.57], [-8.05, -6.97, 19.57], [-8.05, -9.3, 21.01], [-10.07, -5.81, 21.01], [-8.05, -9.3, 23.74], [0.0, 0.0, 23.74], [-6.04, -8.14, 23.74], [-10.07, -5.81, 23.74], [-8.05, -6.97, 23.74], [-8.05, -4.65, 23.74], [-2.07, 1.19, 26.54], [-9.98, -5.85, 26.51], [-0.01, -0.01, 27.83], [-8.04, -7.03, 28.06], [-5.97, -8.24, 29.41], [-8.15, -4.59, 29.55], [-8.35, -2.38, 31.31], [-8.44, -7.02, 31.62], [-4.3, -6.87, 31.55], [-6.87, -1.89, 44.2], [-8.27, -4.66, 44.13], [-8.79, -2.62, 44.35], [-6.52, -5.62, 44.07], [-4.7, -6.5, 43.68], [-3.15, -4.18, 43.56], [-5.77, -4.21, 42.65], [-4.3, -1.59, 42.54], [-6.32, -2.2, 42.32], [-2.52, -2.61, 42.32], [-6.75, -0.13, 42.07], [-8.36, -2.79, 42.05], [-3.43, -3.88, 40.86], [-4.94, -6.49, 40.82], [-5.43, -4.44, 40.59], [-9.19, -4.03, 40.54], [-7.41, -5.09, 40.3], [-5.94, -2.43, 40.27], [-8.54, -2.64, 39.11], [-7.07, -0.01, 39.08], [-3.03, -4.12, 38.82], [-5.27, -1.04, 38.82], [-3.48, -2.07, 38.55], [-5.03, -4.67, 38.52], [-6.16, -2.32, 37.38], [-7.7, -4.92, 37.31], [-8.16, -2.89, 37.02], [-5.9, -5.94, 37.07], [-4.13, -7.0, 36.77], [-2.66, -4.38, 36.76], [-5.24, -4.58, 35.58], [-3.8, -1.9, 35.63], [-5.79, -2.53, 35.34], [-1.99, -2.95, 35.41], [-6.21, -0.45, 35.14], [-7.8, -3.1, 34.93], [-2.99, -4.04, 33.96], [-4.31, -6.79, 33.81], [-4.86, -4.82, 33.38], [-8.62, -4.38, 33.35], [-6.88, -5.35, 33.49], [-5.34, -2.84, 33.42], [-9.89, -7.12, 44.2], [-5.25, 0.57, 44.13], [-5.77, 2.61, 44.35], [-3.5, -0.39, 44.07], [-1.68, -1.27, 43.68], [-6.17, -9.41, 43.56], [-2.75, 1.02, 42.65], [-7.32, -6.82, 42.54], [-9.34, -7.44, 42.32], [-5.54, -7.85, 42.32], [-9.77, -5.36, 42.07], [-5.34, 2.45, 42.05], [-6.45, -9.11, 40.86], [-1.92, -1.25, 40.82], [-2.41, 0.79, 40.59], [-6.17, 1.2, 40.54], [-4.39, 0.14, 40.3], [-8.96, -7.66, 40.27], [-5.52, 2.59, 39.11], [-10.09, -5.24, 39.08], [-6.05, -9.35, 38.82], [-8.29, -6.27, 38.82], [-6.5, -7.3, 38.55], [-2.01, 0.56, 38.52], [-9.16, -7.51, 37.35], [-4.7, 0.33, 37.32], [-5.12, 2.38, 37.06], [-2.9, -0.69, 37.11], [-1.1, -1.71, 36.85], [-5.63, -9.56, 36.74], [-2.24, 0.69, 35.66], [-6.76, -7.09, 35.51], [-8.78, -7.75, 35.31], [-5.0, -8.16, 35.23], [-9.25, -5.7, 34.99], [-4.75, 2.16, 35.02], [-6.04, -9.47, 33.95], [-1.33, -1.48, 34.12], [-1.97, 0.4, 33.45], [-5.76, 0.93, 33.56], [-3.99, -0.11, 33.52], [-8.28, -8.06, 33.38]], "relaxed_positions_A": [[-4.27, -6.83, 6.92], [-8.29, -2.2, 7.23], [-6.25, -1.02, 6.85], [-6.01, -5.83, 9.8], [-8.06, -2.32, 9.74], [-4.08, -6.94, 11.25], [-5.98, -3.52, 11.17], [-4.03, -4.65, 12.65], [-6.04, -1.16, 12.65], [-4.03, -4.65, 15.39], [-4.03, -6.97, 15.39], [-6.04, -5.81, 15.39], [-6.04, -1.16, 15.39], [-6.04, -3.49, 15.39], [-8.05, -2.32, 15.39], [-4.03, -4.65, 18.12], [-6.04, -1.16, 18.12], [-4.03, -6.97, 19.57], [-6.04, -3.49, 19.57], [-6.04, -5.81, 21.01], [-8.05, -2.32, 21.01], [-6.04, -5.81, 23.74], [-4.03, -6.97, 23.74], [-4.03, -4.65, 23.74], [-8.05, -2.32, 23.74], [-6.04, -3.49, 23.74], [-6.04, -1.16, 23.74], [-6.1, -5.78, 26.53], [-8.0, -2.4, 26.46], [-4.05, -6.97, 27.84], [-5.99, -3.48, 28.02], [-3.91, -4.67, 29.33], [-6.16, -1.06, 29.29], [-6.08, 1.15, 31.17], [-6.16, -2.7, 31.56], [-7.89, -0.3, 31.82], [-2.26, -3.34, 6.92], [-6.28, 1.29, 7.23], [-10.28, -7.99, 6.85], [-4.0, -2.34, 9.8], [-6.05, 1.17, 9.74], [-2.07, -3.46, 11.25], [-3.97, -0.04, 11.17], [-2.01, -1.16, 12.65], [-4.03, 2.32, 12.65], [-2.01, -1.16, 15.39], [-2.01, -3.49, 15.39], [-4.03, -2.32, 15.39], [-4.03, 2.32, 15.39], [-4.03, 0.0, 15.39], [-6.04, 1.16, 15.39], [-2.01, -1.16, 18.12], [-4.03, 2.32, 18.12], [-2.01, -3.49, 19.57], [-4.03, 0.0, 19.57], [-4.03, -2.32, 21.01], [-6.04, 1.16, 21.01], [-4.03, -2.32, 23.74], [-2.01, -3.49, 23.74], [-2.01, -1.16, 23.74], [-6.04, 1.16, 23.74], [-4.03, 0.0, 23.74], [-4.03, 2.32, 23.74], [-4.09, -2.28, 26.48], [-5.94, 1.14, 26.43], [-2.02, -3.47, 27.75], [-3.98, -0.02, 28.02], [-1.89, -1.23, 29.35], [-4.13, 2.35, 29.41], [-10.09, -5.58, 31.41], [-4.29, -0.09, 31.44], [-11.63, -7.04, 31.89], [-6.28, -10.32, 6.92], [-10.3, -5.68, 7.23], [-8.26, -4.51, 6.85], [-1.99, 1.14, 9.8], [-10.08, -5.81, 9.74], [-0.05, 0.03, 11.25], [-8.0, -7.01, 11.17], [-6.04, -8.14, 12.65], [-8.05, -4.65, 12.65], [-6.04, -8.14, 15.39], [0.0, 0.0, 15.39], [-8.05, -9.3, 15.39], [-8.05, -4.65, 15.39], [-8.05, -6.97, 15.39], [-10.07, -5.81, 15.39], [-6.04, -8.14, 18.12], [-8.05, -4.65, 18.12], [0.0, 0.0, 19.57], [-8.05, -6.97, 19.57], [-8.05, -9.3, 21.01], [-10.07, -5.81, 21.01], [-8.05, -9.3, 23.74], [0.0, 0.0, 23.74], [-6.04, -8.14, 23.74], [-10.07, -5.81, 23.74], [-8.05, -6.97, 23.74], [-8.05, -4.65, 23.74], [-2.05, 1.21, 26.51], [-9.95, -5.84, 26.48], [0.01, -0.0, 27.8], [-8.01, -7.02, 28.07], [-5.94, -8.23, 29.37], [-8.12, -4.58, 29.52], [-8.3, -2.37, 31.33], [-8.46, -7.06, 31.61], [-4.27, -6.84, 31.51], [-6.92, -1.89, 44.22], [-8.32, -4.66, 44.15], [-8.83, -2.62, 44.36], [-6.56, -5.62, 44.09], [-4.74, -6.5, 43.7], [-3.2, -4.18, 43.58], [-5.81, -4.21, 42.67], [-4.35, -1.59, 42.55], [-6.36, -2.2, 42.33], [-2.57, -2.62, 42.33], [-6.8, -0.13, 42.09], [-8.4, -2.79, 42.06], [-3.48, -3.88, 40.87], [-4.98, -6.49, 40.84], [-5.47, -4.44, 40.6], [-9.24, -4.03, 40.55], [-7.46, -5.09, 40.31], [-5.99, -2.43, 40.28], [-8.59, -2.64, 39.12], [-7.11, -0.01, 39.09], [-3.08, -4.12, 38.83], [-5.32, -1.04, 38.83], [-3.53, -2.07, 38.56], [-5.07, -4.67, 38.53], [-6.19, -2.33, 37.37], [-7.74, -4.91, 37.38], [-8.2, -2.89, 37.02], [-5.93, -5.94, 37.09], [-4.16, -7.0, 36.78], [-2.68, -4.37, 36.78], [-5.29, -4.58, 35.57], [-3.82, -1.88, 35.63], [-5.8, -2.53, 35.3], [-2.02, -2.96, 35.4], [-6.24, -0.45, 35.09], [-7.84, -3.04, 34.93], [-2.99, -4.19, 34.04], [-4.38, -6.83, 33.8], [-4.9, -4.84, 33.37], [-8.71, -4.38, 33.38], [-6.94, -5.32, 33.6], [-5.32, -2.85, 33.41], [-9.94, -7.12, 44.22], [-5.3, 0.57, 44.15], [-5.81, 2.61, 44.36], [-3.54, -0.39, 44.09], [-1.72, -1.27, 43.7], [-6.22, -9.41, 43.58], [-2.79, 1.02, 42.67], [-7.37, -6.82, 42.55], [-9.38, -7.44, 42.33], [-5.59, -7.85, 42.33], [-9.82, -5.36, 42.09], [-5.38, 2.45, 42.06], [-6.5, -9.11, 40.87], [-1.96, -1.25, 40.84], [-2.45, 0.79, 40.6], [-6.22, 1.2, 40.55], [-4.44, 0.14, 40.31], [-9.01, -7.66, 40.28], [-5.57, 2.59, 39.12], [-10.13, -5.24, 39.09], [-6.1, -9.35, 38.83], [-8.34, -6.27, 38.83], [-6.55, -7.3, 38.56], [-2.05, 0.56, 38.53], [-9.19, -7.54, 37.35], [-4.73, 0.33, 37.38], [-5.16, 2.38, 37.06], [-2.92, -0.69, 37.1], [-1.13, -1.72, 36.83], [-5.68, -9.56, 36.77], [-2.27, 0.67, 35.62], [-6.8, -7.11, 35.56], [-8.8, -7.75, 35.28], [-5.04, -8.18, 35.26], [-9.29, -5.7, 35.02], [-4.77, 2.17, 35.03], [-6.06, -9.52, 33.98], [-1.42, -1.53, 34.07], [-1.98, 0.37, 33.38], [-5.8, 0.97, 33.55], [-4.03, -0.06, 33.51], [-8.2, -8.06, 33.39]], "largest_force_eV_per_A": 0.046}, "notes_on_the_results": {"warnings": ["YSF's bare levels, and so the dipole, are those of its partly filled plane, and may be far from a real surface's. So may the line-up, where the crystals hardly bond.", "The joined cell has rearranged, moving an atom of Y in YSF by 2.6 Å, and another search could end elsewhere.", "Alone, the slab of YSF has rearranged, moving an atom of Y by 2.5 Å, much as in the joined cell. Its bare levels are that slab's, and the work is measured against it."]}, "run_times": ["structure search with the learned potential PET-MAD and D3 (192 atoms): 733 s on 16 vCPUs (AMD EPYC).", "r²SCAN+rVV10 potentials and edges of a bulk crystal in our DFT code (12 atoms): 7 s on 16 vCPUs (AMD EPYC).", "HSE06 band edges of a bulk crystal in our DFT code (12 atoms): 9 s on 16 vCPUs (AMD EPYC).", "r²SCAN+rVV10 relaxation of a slab in our DFT code, 7 runs (84 to 192 atoms): 84 to 807 s each on 16 vCPUs (Intel Xeon).", "r²SCAN+rVV10 single point of a slab in our DFT code, 3 runs (192 atoms): 291 to 350 s each on 60 vCPUs (AMD EPYC, Intel Xeon).", "r²SCAN+rVV10 single point of a slab in our DFT code, 4 runs (84 to 108 atoms): 134 to 210 s each on 16 vCPUs (Intel Xeon)."]}